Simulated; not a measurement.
{"material": "F-43m YNiSb(110) on Fm-3m SrS(100)", "family": "junctions of semiconductors and insulators", "design": {"substrate": "SrS", "film": "YNiSb", "fit": 1}, "method": "One abrupt interface between two stoichiometric slabs in vacuum, at 0 K, with the film strained to the substrate. Indices are on the axes of each space group's standard setting. Each crystal was relaxed beforehand in r²SCAN+rVV10 in VASP. The learned potential PET-MAD ranked its faces and endings, and with D3 chose the arrangement, and but for magnetic metals and some other magnets set the film's thinning and inner displacements and each slab's far face, which DFT holds as they are. r²SCAN+rVV10 in our DFT code (PAW, 480 eV, dipole correction) relaxed up to 6 Å on each side of the interface, and the same atoms of each slab alone, for up to three pairs of endings. The values are those of the pair with the highest work of separation less the cost of its two cuts, which is the potential's less what the bare slabs gain in DFT. Band edges are those of the unstrained bulk crystals in HSE06, plus any spin–orbit shift from r²SCAN in VASP, lined up by the atoms' potentials in each slab's middle, and followed to the interface along any field there.", "check_against_measurements": {"summary": "The valence offsets were compared with published measurements on 103 pairs, whatever face was measured, and the conduction offsets on 40, many of them derived from measured gaps. They were 0.91 and 0.93 eV off (root mean square). Half of the valence offsets were within 0.38 eV, but 19 missed by over 1 eV, and the worst by 3.9 eV. Sorted afterwards, those with a face that is said to be made neutral by a partly filled plane, or with a warning of a field, did no better than predicting no change, and those with a gap of over 6 eV were about 1.2 eV off. The work and the dipole are unchecked. About a fifth of the library was added after this comparison: most of its magnets, ordered alloys and semimetals, every crystal of over 24 atoms, and those with Pr, Nd or a noble gas.", "properties": {"valence offset": {"bar": "missed, with a mean error in a change of 0.92 eV, against a bar of 0.35 and 1.76 for predicting no change", "least_change_taken_as_resolved": "0.95 eV"}, "conduction offset": {"bar": "missed, with a mean error in a change of 0.70 eV, against a bar of 0.35 and 1.42 for predicting no change", "least_change_taken_as_resolved": "0.95 eV"}}}, "known_limit": "Our DFT code often warns that a k-mesh, which is shifted off Γ, lacks the crystal's symmetry. For 107 bulk crystals with that warning, the HSE06 gaps were within 0.1 eV of VASP's. Its effect on the slabs is untested.", "warnings": ["Nothing tests how far the two crystals would react in time, or whether this interface could be grown. Other faces, endings or oxygen contents can give very different values."], "substrate": {"formula": "SrS", "space_group": "Fm-3m", "lattice_lengths_A": [6.025, 6.025, 6.025], "face": "(100)", "cells_in_the_ending": 1, "outer_planes_before_relaxing": "SrS, SrS at 3.0 Å", "on_the_relaxed_bare_face": "each element's outermost atom lies at a depth of 0.0 Å for S and 0.0 Å for Sr", "hse06_gap_eV": 3.42, "r2scan_rvv10_gap_without_spin_orbit_coupling_eV": 2.86, "spin_orbit_coupling_included": true, "bare_ionisation_energy_eV": 5.1, "bare_electron_affinity_eV": 1.68}, "film": {"formula": "YNiSb", "space_group": "F-43m", "lattice_lengths_A": [6.312, 6.312, 6.312], "face": "(110)", "cells_in_the_ending": 1, "outer_planes_before_relaxing": "YNiSb, YNiSb at 2.2 Å", "on_the_relaxed_bare_face": "each element's outermost atom lies at a depth of 0.0 Å for Sb, 0.1 Å for Y and 0.3 Å for Ni", "note": "The lattice lengths are the unstrained crystal's, and the bare levels the strained film's.", "hse06_gap_eV": 0.4, "r2scan_rvv10_gap_without_spin_orbit_coupling_eV": 0.4, "spin_orbit_coupling_included": true, "bare_ionisation_energy_eV": 3.73, "bare_electron_affinity_eV": 3.33}, "fit": "2 cells of YNiSb(110) on 3 of SrS(100), with [1-10] along [011], in 54.4 Å² and 96 atoms; the film is strained by +1.2% and −4.5% in the plane and +1.7% along its normal", "values": {"valence_offset_eV": 2.33, "conduction_offset_eV": -0.69, "work_of_separation_J_per_m2": 0.83, "shortest_distance_across_A": 2.82, "interface_dipole_eV": 0.96, "alignment": "straddling (type I), with the lower conduction edge in YNiSb and the higher valence edge in YNiSb"}, "standard_errors": {}, "definitions": {"valence_offset_eV": "The film's valence edge less the substrate's.", "conduction_offset_eV": "The film's conduction edge less the substrate's.", "work_of_separation_J_per_m2": "The energy to part the interface into two relaxed slabs, with the film still strained.", "shortest_distance_across_A": "The shortest distance between an atom of the substrate and one of the film.", "interface_dipole_eV": "How far joining raises the film's levels against the substrate's, from where a common vacuum level puts them."}, "search": ["the learned potential PET-MAD, with D3's dispersion, relaxed 32 placings, and has a work of separation of 0.86 J/m² for this one", "SrS ends, before relaxing and in one cell of its face, in SrS, SrS at 3.0 Å", "YNiSb ends, before relaxing and in one cell of its face, in YNiSb, YNiSb at 2.2 Å"], "other_endings": [], "bonding": "shortest distance across 2.82 Å (Y–S, the film's atom first); contacts within 1.17 times their covalent radii and 0.7 Å of both atoms' shortest: Y–S 3.7 per nm² at 2.82–2.85 Å, Ni–Sr 3.7 per nm² at 3.36–3.37 Å, Sb–Sr 3.7 per nm² at 3.54–3.55 Å", "structure": {"cell_A": [[4.26, 0.0, 0.0], [0.0, 12.781, 0.0], [0.0, 0.0, 51.84]], "symbols": "Sr S Sr S Sr S Sr S Sr S Sr S Sr S Sr S Sr S Sr S Sr S Sr S Sr S Sr S Sr S Sr S Sr S Sr S Y Ni Sb Y Ni Sb Y Ni Sb Y Ni Sb Y Ni Sb Y Ni Sb Y Ni Sb Y Ni Sb Y Ni Sb Y Ni Sb Y Ni Sb Y Ni Sb Y Ni Sb Y Ni Sb Y Ni Sb Y Ni Sb Y Ni Sb Y Ni Sb Y Ni Sb Y Ni Sb", "substrate_atoms": 36, "positions_from_the_learned_potential_A": [[2.13, 2.13, 6.65], [0.0, 4.26, 6.6], [0.0, 0.0, 9.59], [2.13, 2.13, 9.6], [2.13, 2.13, 12.61], [0.0, 0.0, 12.61], [0.0, 0.0, 15.62], [2.13, 2.13, 15.62], [2.13, 2.12, 18.74], [4.26, 12.77, 18.86], [4.25, 12.77, 22.06], [2.12, 2.34, 21.82], [2.13, 6.39, 6.65], [0.0, 8.52, 6.6], [0.0, 4.26, 9.59], [2.13, 6.39, 9.6], [2.13, 6.39, 12.61], [-0.0, 4.26, 12.61], [-0.0, 4.26, 15.62], [2.13, 6.39, 15.62], [2.12, 6.38, 18.5], [4.26, 4.22, 18.59], [4.26, 4.45, 21.55], [2.13, 6.39, 21.28], [2.13, 10.65, 6.65], [0.0, 0.0, 6.6], [0.0, 8.52, 9.59], [2.13, 10.65, 9.6], [2.13, 10.65, 12.61], [-0.0, 8.52, 12.61], [-0.0, 8.52, 15.62], [2.13, 10.65, 15.62], [2.13, 10.66, 18.73], [4.26, 8.56, 18.59], [4.26, 8.32, 21.53], [2.12, 10.42, 21.86], [4.25, 0.05, 45.19], [2.12, 1.76, 44.95], [4.25, 3.26, 45.24], [2.12, 3.31, 42.88], [4.25, 11.35, 42.89], [2.12, 0.12, 42.9], [4.25, 0.1, 40.62], [2.12, 1.74, 40.62], [4.25, 3.33, 40.62], [2.12, 3.3, 38.35], [4.25, 11.33, 38.35], [2.12, 0.14, 38.35], [4.25, 0.1, 36.08], [2.12, 1.74, 36.08], [4.25, 3.33, 36.08], [2.12, 3.3, 33.81], [4.25, 11.33, 33.81], [2.12, 0.14, 33.81], [4.25, 0.1, 31.54], [2.12, 1.74, 31.54], [4.25, 3.33, 31.54], [2.12, 3.31, 29.25], [4.25, 11.31, 29.31], [2.12, 0.14, 29.32], [4.25, 0.11, 27.1], [2.12, 1.78, 26.99], [4.25, 3.31, 26.93], [2.12, 3.18, 24.52], [4.25, 11.35, 25.04], [2.12, 0.08, 24.87], [4.25, 6.44, 45.19], [2.12, 8.15, 44.95], [4.25, 9.65, 45.24], [2.12, 9.7, 42.88], [4.25, 4.96, 42.89], [2.12, 6.51, 42.9], [4.25, 6.5, 40.62], [2.12, 8.13, 40.62], [4.25, 9.72, 40.62], [2.12, 9.69, 38.35], [4.25, 4.94, 38.35], [2.12, 6.53, 38.35], [4.25, 6.5, 36.08], [2.12, 8.13, 36.08], [4.25, 9.72, 36.08], [2.12, 9.69, 33.81], [4.25, 4.94, 33.81], [2.12, 6.53, 33.81], [4.25, 6.5, 31.54], [2.12, 8.13, 31.54], [4.25, 9.72, 31.54], [2.12, 9.69, 29.26], [4.25, 4.94, 29.29], [2.12, 6.53, 29.28], [4.25, 6.49, 27.0], [2.12, 8.13, 26.98], [4.25, 9.66, 26.98], [2.12, 9.74, 24.59], [4.25, 4.93, 24.88], [2.12, 6.48, 24.69]], "relaxed_positions_A": [[2.13, 2.13, 6.65], [0.0, 4.26, 6.6], [0.0, 0.0, 9.59], [2.13, 2.13, 9.6], [2.13, 2.13, 12.61], [0.0, 0.0, 12.61], [0.0, 0.0, 15.62], [2.13, 2.13, 15.62], [2.13, 2.13, 18.72], [4.26, 12.78, 18.85], [4.26, 12.81, 22.03], [2.13, 2.35, 21.83], [2.13, 6.39, 6.65], [0.0, 8.52, 6.6], [0.0, 4.26, 9.59], [2.13, 6.39, 9.6], [2.13, 6.39, 12.61], [0.0, 4.26, 12.61], [0.0, 4.26, 15.62], [2.13, 6.39, 15.62], [2.13, 6.39, 18.49], [4.26, 4.22, 18.57], [4.26, 4.44, 21.54], [2.13, 6.37, 21.27], [2.13, 10.65, 6.65], [0.0, 0.0, 6.6], [0.0, 8.52, 9.59], [2.13, 10.65, 9.6], [2.13, 10.65, 12.61], [0.0, 8.52, 12.61], [0.0, 8.52, 15.62], [2.13, 10.65, 15.62], [2.13, 10.66, 18.73], [4.26, 8.56, 18.6], [4.26, 8.32, 21.57], [2.13, 10.45, 21.87], [4.25, 0.06, 45.21], [2.12, 1.77, 44.97], [4.25, 3.27, 45.26], [2.12, 3.32, 42.9], [4.25, 11.36, 42.91], [2.12, 0.13, 42.92], [4.25, 0.12, 40.64], [2.12, 1.75, 40.64], [4.25, 3.34, 40.64], [2.12, 3.31, 38.37], [4.25, 11.34, 38.37], [2.12, 0.15, 38.37], [4.25, 0.12, 36.1], [2.12, 1.75, 36.1], [4.25, 3.34, 36.1], [2.12, 3.31, 33.83], [4.25, 11.34, 33.83], [2.12, 0.15, 33.83], [4.25, 0.12, 31.56], [2.12, 1.75, 31.56], [4.25, 3.34, 31.56], [2.12, 3.32, 29.25], [4.25, 11.33, 29.34], [2.12, 0.15, 29.33], [4.25, 0.11, 27.1], [2.12, 1.79, 27.0], [4.25, 3.3, 26.93], [2.12, 3.19, 24.55], [4.25, 11.34, 25.05], [2.12, 0.06, 24.87], [4.25, 6.45, 45.21], [2.12, 8.16, 44.97], [4.25, 9.66, 45.26], [2.12, 9.71, 42.9], [4.25, 4.97, 42.91], [2.12, 6.52, 42.92], [4.25, 6.51, 40.64], [2.12, 8.14, 40.64], [4.25, 9.73, 40.64], [2.12, 9.7, 38.37], [4.25, 4.95, 38.37], [2.12, 6.54, 38.37], [4.25, 6.51, 36.1], [2.12, 8.14, 36.1], [4.25, 9.73, 36.1], [2.12, 9.7, 33.83], [4.25, 4.95, 33.83], [2.12, 6.54, 33.83], [4.25, 6.51, 31.56], [2.12, 8.14, 31.56], [4.25, 9.73, 31.56], [2.12, 9.7, 29.27], [4.25, 4.95, 29.3], [2.12, 6.54, 29.28], [4.25, 6.48, 27.01], [2.12, 8.17, 27.02], [4.25, 9.66, 26.98], [2.12, 9.74, 24.61], [4.25, 4.92, 24.88], [2.12, 6.49, 24.69]], "largest_force_eV_per_A": 0.016}, "run_times": ["structure search with the learned potential PET-MAD and D3 (96 atoms): 113 s on 16 vCPUs (AMD EPYC).", "r²SCAN+rVV10 potentials and edges of a bulk crystal in our DFT code, 2 runs (2 to 3 atoms): 4 to 7 s each on 16 vCPUs (AMD EPYC, Intel Xeon).", "HSE06 band edges of a bulk crystal in our DFT code, 2 runs (2 to 3 atoms): 4 to 7 s each on 16 vCPUs (AMD EPYC).", "r²SCAN+rVV10 relaxation of a slab in our DFT code, 3 runs (36 to 96 atoms): 48 to 279 s each on 16 vCPUs (AMD EPYC, Intel Xeon).", "r²SCAN+rVV10 single point of a slab in our DFT code, 3 runs (36 to 96 atoms): 46 to 224 s each on 16 vCPUs (AMD EPYC, Intel Xeon)."]}